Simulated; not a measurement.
{"title": "Cl dissolved in NbAl₃, between its sites and at its vacancies", "series": ["Cl in intermetallic compounds, at vacancies", "Cl in intermetallic compounds, between the sites", "Light impurities in NbAl₃, at Al vacancies", "Light impurities in NbAl₃, at Nb vacancies", "Light impurities in NbAl₃, between the sites"], "method": "Plane-wave PAW DFT in VASP 6.6.1, in a neutral periodic cell of the ideal crystal, of fixed size, with no spin–orbit coupling. The supercells have no spin, though PBEsol tested the guest's main structures for a moment. The learned potentials PET-OMat-S 1.0 and PET-MAD-S 1.6 proposed structures and shaped the optimiser's steps, and give none of the values. r²SCAN relaxed them with quicker settings: a coarse 2×2×2 k-mesh, a smearing of 0.2 eV, a cutoff of 400 eV, and softer PAW datasets, some with fewer semicore shells. Those also gave the guest's force constants, by central differences with the host held still. Its final energies are single points at 500 eV, with the recommended or harder datasets, on a 5×5×4 mesh in the coarse mesh's density (Harris's energy), extrapolated from a smearing of 0.1 eV to none. For those each structure was given any symmetry that it had within 0.1 Å, and stretched to those datasets' lattice, which was relaxed at 800 eV. r²SCAN+rVV10, PBEsol and RPBE gave single points at those structures on the coarse mesh, stretched to each one's own lattice (for r²SCAN+rVV10 only to first order, by the pressure), and take r²SCAN's correction for the mesh and its force constants. Each relaxed its own gases and elements.", "search": "Each potential relaxed the guest from starts all over the crystal and within 2.8 Å of each vacancy, and shook the lowest forms. Forms with a neighbour of another element in the vacancy, and the guest at that neighbour's site, were also sought. r²SCAN screened the unlike low ones by single points, and relaxed the likeliest. A lower form can be missed, and the guest meets no other defect or guest. Twenty random cases were searched again, harder and from another seed but with the same potentials. They gave no lower interstitial, and one trap that was 0.04 eV lower. ", "definitions": "A solution energy is that of putting one guest atom in the crystal, in the lowest form found, and is positive where that costs energy. It's static unless it has the zero-point energies, of the guest and the gas alone. At a vacancy the guest may take the empty site or lie beside it, and the removed atom joins its own pure element (face-centred cubic Al; body-centred cubic Nb), so those energies are lower in a crystal that is poor in that element, and the sites are not for one equilibrium. A binding energy is that gained when an interstitial guest meets a vacancy that is already there. A solubility is the guests per host atom in equilibrium with 1 bar of each named gas, for an ideal gas and guests that don't meet. Above about −2 it only says how far the guest's activity must fall for the solution to be dilute, and any compound that the guest forms with the host would cap it. Values at a temperature count the guest's own harmonic vibrations and its equivalent places, but not the host's vibrations, expansion, melting or changes of phase, which can be worth a decade or two. A relaxation volume is the defect's swelling of the crystal at a fixed shape: the rise in the cell's pressure times its volume, over the bulk modulus for an even scaling of the perfect crystal. A free crystal's can differ much where the crystal is anisotropic or its atoms shift under pressure, and a small one even in sign. The strain energy is roughly what the even swelling would release, and hasn't been taken off.", "known_errors": "We found no sound measurement for this sort of guest and host, so these values are unchecked. In tests, a still finer mesh moved solution and binding energies by up to 0.07 eV (6%) in eight cases, harder datasets at 600 eV by up to 0.04 eV (1%) in six, and a self-consistent density moved five solution energies by up to 0.03 eV (1%). Seventeen metals' vacancies were within 3% of a second program's. The fine mesh's own correction can be 0.6 eV (20 to 60%), so the other methods, which borrow it, aren't wholly independent. The cell's size wasn't tested. Relaxation volumes come from the coarse mesh, and were up to 12% off for five interstitials, and probably about 20% for copper's vacancy, though one doubtful test gave 50%.", "host": {"name": "NbAl₃", "structure": "TiAl₃ type", "space_group": "I4/mmm (139)", "r²SCAN lattice constants, Å": [3.831, 3.831, 8.57], "r²SCAN bulk modulus, under a uniform stretch with no relaxation, GPa": 137, "supercell": "108 sites, about 12 Å or more from their images", "formation energy, eV per atom": {"r²SCAN": -0.48, "r²SCAN+rVV10": -0.48, "PBEsol": -0.42, "RPBE": -0.42}, "r²SCAN mean Bader charges, e": {"Nb": -0.7, "Al": 0.23}}, "forms": {"as an interstitial": {"solution energy, eV": {"from Cl₂ gas": {"static": {"r²SCAN": 5.19, "r²SCAN+rVV10": 5.04, "PBEsol": 4.71, "RPBE": 5.15}, "with zero-point energies": {"r²SCAN": 5.23, "r²SCAN+rVV10": 5.08, "PBEsol": 4.75, "RPBE": 5.19}}, "from HCl, leaving H₂": {"static": {"r²SCAN": 6.16, "r²SCAN+rVV10": 6.01, "PBEsol": 5.64, "RPBE": 6.06}, "with zero-point energies": {"r²SCAN": 6.17, "r²SCAN+rVV10": 6.02, "PBEsol": 5.65, "RPBE": 6.07}}}, "agreement": "r²SCAN, r²SCAN+rVV10, PBEsol and RPBE put the static solution energy from Cl₂ gas from 4.71 to 5.19 eV, a spread of 9% of r²SCAN's value.", "log₁₀ of the solubility in this form": {"under Cl₂": {"100 °C": {"r²SCAN": -74.7, "r²SCAN+rVV10": -72.7, "PBEsol": -68.2, "RPBE": -74.3}, "400 °C": {"r²SCAN": -43.2, "r²SCAN+rVV10": -42.1, "PBEsol": -39.6, "RPBE": -43.0}, "800 °C": {"r²SCAN": -28.6, "r²SCAN+rVV10": -27.9, "PBEsol": -26.3, "RPBE": -28.5}}, "under HCl and H₂": {"100 °C": {"r²SCAN": -88.0, "r²SCAN+rVV10": -85.9, "PBEsol": -81.0, "RPBE": -86.8}, "400 °C": {"r²SCAN": -50.8, "r²SCAN+rVV10": -49.6, "PBEsol": -46.9, "RPBE": -50.1}, "800 °C": {"r²SCAN": -33.4, "r²SCAN+rVV10": -32.7, "PBEsol": -31.0, "RPBE": -33.0}}}, "r²SCAN's lowest form": {"form": "The guest lies 1.62 Å from the nearest site, which is one of Al.", "guest's nearest atoms' distances, Å": {"Al": [2.17, 2.17, 2.5, 2.5, 2.57], "Nb": [2.32]}, "guest's Bader charge, e": -1.46, "guest's Bader volume, Å³": 17.9, "quanta of the guest's vibrations, meV": [31, 37, 46], "relaxation volume, Å³": 25.4, "strain energy of the fixed cell, eV": 0.16, "atoms around the guest (x y z from it, Å)": "Al 0.42 -2.10 0.33; Al -2.10 0.42 0.33; Nb 0.39 0.39 -2.26; Al 2.47 0.38 0.21; Al 0.38 2.47 0.21; Al 0.35 0.35 2.52; Al -1.58 -1.58 -2.07; Nb -1.62 -1.62 2.37; Al 2.27 -1.58 -1.98; Al -1.58 2.27 -1.98"}, "other low forms": [{"static energy over that form, eV": {"r²SCAN": 0.0, "r²SCAN+rVV10": 0.0, "PBEsol": 0.01, "RPBE": 0.02}, "in r²SCAN": {"form": "The guest lies 1.43 Å from the nearest site, which is one of Al. Site with no atom of its own within 0.7 Å: Al (1.4 Å from the guest). An atom of Al (2.1 Å from the guest) lies off the sites, or shares one.", "guest's nearest atoms' distances, Å": {"Al": [2.15, 2.29, 2.29, 2.58, 2.61], "Nb": [2.33]}, "guest's Bader charge, e": -1.46, "guest's Bader volume, Å³": 18.0, "quanta of the guest's vibrations, meV": [24, 38, 46], "relaxation volume, Å³": 25.2, "strain energy of the fixed cell, eV": 0.16, "atoms around the guest (x y z from it, Å)": "Al 0.00 2.12 -0.36; Al -2.20 -0.58 -0.24; Al 2.20 -0.58 -0.24; Nb 0.00 -0.54 2.26; Al 0.00 -0.51 -2.53; Al 0.00 -2.61 -0.18; Al -1.93 1.44 2.05; Al 1.93 1.44 2.05; Nb 1.95 1.47 -2.34; Nb -1.95 1.47 -2.34"}}, {"static energy over that form, eV": {"r²SCAN": 0.06, "r²SCAN+rVV10": 0.06, "PBEsol": 0.05, "RPBE": 0.14}, "in r²SCAN": {"form": "The guest lies 1.35 Å from the nearest site, which is one of Al.", "guest's nearest atoms' distances, Å": {"Al": [2.05, 2.33, 2.33], "Nb": [2.33, 2.33]}, "guest's Bader charge, e": -1.46, "guest's Bader volume, Å³": 17.3, "quanta of the guest's vibrations, meV": [20, 55, 57], "relaxation volume, Å³": 26.5, "strain energy of the fixed cell, eV": 0.18, "atoms around the guest (x y z from it, Å)": "Al 0.00 0.00 -2.05; Al 0.00 2.00 1.20; Al 0.00 -2.00 1.20; Nb 2.15 0.00 0.89; Nb -2.15 0.00 0.89; Al 0.00 0.00 3.04; Al 1.99 1.94 -1.39; Al 1.99 -1.94 -1.39; Al -1.99 1.94 -1.39; Al -1.99 -1.94 -1.39"}}]}, "at the Al vacancy": {"site": "Al has 2 kinds of site, and its lowest vacancy found is on the Wyckoff site 2b with or without the guest.", "lone vacancy's formation energy, eV": {"r²SCAN": 2.44, "r²SCAN+rVV10": 2.51, "PBEsol": 2.31, "RPBE": 2.07}, "solution energy, with the making of the vacancy, eV": {"from Cl₂ gas": {"static": {"r²SCAN": 3.07, "r²SCAN+rVV10": 2.89, "PBEsol": 2.64, "RPBE": 3.19}, "with zero-point energies": {"r²SCAN": 3.08, "r²SCAN+rVV10": 2.9, "PBEsol": 2.65, "RPBE": 3.2}}, "from HCl, leaving H₂": {"static": {"r²SCAN": 4.04, "r²SCAN+rVV10": 3.86, "PBEsol": 3.58, "RPBE": 4.1}, "with zero-point energies": {"r²SCAN": 4.02, "r²SCAN+rVV10": 3.84, "PBEsol": 3.56, "RPBE": 4.08}}}, "binding energy, eV": {"static": {"r²SCAN": 4.57, "r²SCAN+rVV10": 4.66, "PBEsol": 4.37, "RPBE": 4.03}, "with zero-point energies": {"r²SCAN": 4.59, "r²SCAN+rVV10": 4.69, "PBEsol": 4.4, "RPBE": 4.06}}, "agreement": "r²SCAN, r²SCAN+rVV10, PBEsol and RPBE put the static binding energy from 4.03 to 4.66 eV, a spread of 14% of r²SCAN's value.", "log₁₀ of the vacancies per host atom that would trap half of the guests": {"100 °C": {"r²SCAN": -61.9, "r²SCAN+rVV10": -63.2, "PBEsol": -59.4, "RPBE": -54.8}, "400 °C": {"r²SCAN": -34.4, "r²SCAN+rVV10": -35.1, "PBEsol": -32.9, "RPBE": -30.5}, "800 °C": {"r²SCAN": -21.6, "r²SCAN+rVV10": -22.0, "PBEsol": -20.7, "RPBE": -19.2}}, "in r²SCAN": {"form": "The guest is on a site of Al, 0.0 Å from its centre.", "guest's nearest atoms' distances, Å": {"Nb": [2.7, 2.7, 2.7, 2.7], "Al": [2.95, 2.95, 2.95, 2.95, 2.95, 2.95, 2.95, 2.95]}, "guest's Bader charge, e": -0.93, "guest's Bader volume, Å³": 17.8, "quanta of the guest's vibrations, meV": [17, 22, 22], "relaxation volume, Å³": 3.7, "strain energy of the fixed cell, eV": 0.0, "atoms around the guest (x y z from it, Å)": "Nb 1.91 1.91 0.00; Nb 1.91 -1.91 0.00; Nb -1.91 1.91 0.00; Nb -1.91 -1.91 0.00; Al 1.95 0.00 -2.21; Al 0.00 -1.95 -2.21; Al 0.00 1.95 -2.21; Al -1.95 0.00 -2.21; Al 0.00 1.95 2.21; Al 0.00 -1.95 2.21; Al -1.95 0.00 2.21; Al 1.95 0.00 2.21"}}, "at the Nb vacancy": {"lone vacancy's formation energy, eV": {"r²SCAN": 2.8, "r²SCAN+rVV10": 2.84, "PBEsol": 2.49, "RPBE": 2.37}, "solution energy, with the making of the vacancy, eV": {"from Cl₂ gas": {"static": {"r²SCAN": 3.25, "r²SCAN+rVV10": 3.09, "PBEsol": 2.62, "RPBE": 3.09}, "with zero-point energies": {"r²SCAN": 3.27, "r²SCAN+rVV10": 3.11, "PBEsol": 2.64, "RPBE": 3.11}}, "from HCl, leaving H₂": {"static": {"r²SCAN": 4.22, "r²SCAN+rVV10": 4.06, "PBEsol": 3.56, "RPBE": 4.0}, "with zero-point energies": {"r²SCAN": 4.21, "r²SCAN+rVV10": 4.05, "PBEsol": 3.55, "RPBE": 3.99}}}, "binding energy, eV": {"static": {"r²SCAN": 4.74, "r²SCAN+rVV10": 4.79, "PBEsol": 4.58, "RPBE": 4.43}, "with zero-point energies": {"r²SCAN": 4.76, "r²SCAN+rVV10": 4.81, "PBEsol": 4.59, "RPBE": 4.45}}, "agreement": "r²SCAN, r²SCAN+rVV10, PBEsol and RPBE put the static binding energy from 4.43 to 4.79 eV, a spread of 8% of r²SCAN's value.", "log₁₀ of the vacancies per host atom that would trap half of the guests": {"100 °C": {"r²SCAN": -64.1, "r²SCAN+rVV10": -64.9, "PBEsol": -62.0, "RPBE": -60.1}, "400 °C": {"r²SCAN": -35.5, "r²SCAN+rVV10": -36.0, "PBEsol": -34.4, "RPBE": -33.3}, "800 °C": {"r²SCAN": -22.3, "r²SCAN+rVV10": -22.5, "PBEsol": -21.6, "RPBE": -20.9}}, "in r²SCAN": {"form": "The guest lies 1.0 Å from the nearest site, which is one of Nb. Site with no atom of its own within 0.7 Å: Nb (1.0 Å from the guest).", "guest's nearest atoms' distances, Å": {"Al": [2.43, 2.43, 2.43, 2.43, 2.9, 2.9, 2.9, 2.9]}, "guest's Bader charge, e": -1.31, "guest's Bader volume, Å³": 20.5, "quanta of the guest's vibrations, meV": [26, 26, 32], "relaxation volume, Å³": 9.3, "strain energy of the fixed cell, eV": 0.02, "atoms around the guest (x y z from it, Å)": "Al -2.11 0.00 1.21; Al 2.11 0.00 1.21; Al 0.00 -2.11 1.21; Al 0.00 2.11 1.21; Al -1.91 -1.91 -1.05; Al -1.91 1.91 -1.05; Al 1.91 -1.91 -1.05; Al 1.91 1.91 -1.05; Al 0.00 0.00 3.31"}}}, "run_times": ["a perfect crystal, relaxed in r²SCAN in VASP, 4 runs (1 to 4 atoms): 50 to 892 s each on 32 vCPUs (AMD EPYC).", "a perfect crystal, relaxed in PBEsol in VASP, 3 runs (1 to 4 atoms): 27 to 309 s each on 32 vCPUs (AMD EPYC).", "a perfect crystal, relaxed in RPBE in VASP, 3 runs (1 to 4 atoms): 27 to 471 s each on 32 vCPUs (AMD EPYC, Intel Xeon).", "a perfect crystal, relaxed in r²SCAN+rVV10 in VASP, 3 runs (1 to 4 atoms): 52 to 593 s each on 32 vCPUs (AMD EPYC).", "a reference gas, relaxed in r²SCAN in VASP, with its vibrations, 3 runs (2 atoms): 197 to 272 s each on 16 vCPUs (AMD EPYC).", "a reference gas, relaxed in PBEsol in VASP, with its vibrations, 3 runs (2 atoms): 118 to 195 s each on 16 vCPUs (AMD EPYC).", "a reference gas, relaxed in RPBE in VASP, with its vibrations, 3 runs (2 atoms): 90 to 118 s each on 16 vCPUs (AMD EPYC).", "a reference gas, relaxed in r²SCAN+rVV10 in VASP, with its vibrations, 3 runs (2 atoms): 550 to 918 s each on 16 vCPUs (AMD EPYC).", "single points in r²SCAN and r²SCAN+rVV10 in VASP, with Bader charges by critic2, and r²SCAN's levels on the fine mesh, 11 runs (107 to 109 atoms): 1,783 to 4,976 s each on 32 vCPUs (AMD EPYC, Intel Xeon).", "a PBEsol single point in VASP, on the coarse mesh, 11 runs (107 to 109 atoms): 289 to 692 s each on 16 vCPUs (AMD EPYC, Intel Xeon).", "a RPBE single point in VASP, on the coarse mesh, 11 runs (107 to 109 atoms): 412 to 628 s each on 16 vCPUs (AMD EPYC, Intel Xeon).", "a search for forms and paths with the learned potential PET-OMat-S 1.0, which only proposes structures (109 atoms): 775 s on 8 vCPUs (AMD EPYC).", "a search for forms and paths with the learned potential PET-MAD-S 1.6, which only proposes structures (109 atoms): 1,444 s on 8 vCPUs (AMD EPYC).", "the choice of the next runs, with any further paths from the learned potential PET-OMat-S 1.0, 8 runs: 1 to 4 s each on 4 vCPUs (AMD EPYC, Intel Xeon).", "a r²SCAN single point in VASP, to screen a proposed structure, 30 runs (107 to 109 atoms): 411 to 1,626 s each on 16 vCPUs (AMD EPYC, Intel Xeon).", "a r²SCAN relaxation in VASP, with the guest's force constants, 8 runs (108 to 109 atoms): 1,702 to 7,113 s each on 32 vCPUs (AMD EPYC).", "a r²SCAN search for a saddle in VASP, with the guest's force constants and a descent to its ends, 6 runs (109 atoms): 1,449 to 5,080 s each on 32 vCPUs (AMD EPYC, Intel Xeon).", "a r²SCAN search for a saddle in VASP, from an elastic band, with the guest's force constants and a descent to its ends, 2 runs (109 atoms): 10,551 to 16,785 s each on 32 vCPUs (AMD EPYC, Intel Xeon).", "PBEsol single points in VASP, with and without spin, 4 runs (108 to 109 atoms): 965 to 1,914 s each on 16 vCPUs (AMD EPYC, Intel Xeon).", "a search for single sites' forms with the learned potential PET-MAD-S 1.6, which only proposes structures, 2 runs (107 atoms): 282 to 383 s each on 4 vCPUs (Intel Xeon).", "a search for single sites' forms with the learned potential PET-OMat-S 1.0, which only proposes structures, 2 runs (107 atoms): 157 to 212 s each on 4 vCPUs (Intel Xeon).", "a r²SCAN relaxation in VASP, 2 runs (107 atoms): 784 to 1,530 s each on 32 vCPUs (AMD EPYC, Intel Xeon).", "a search for the guest's forms at a vacancy with the learned potential PET-OMat-S 1.0, which only proposes structures, 4 runs (108 atoms): 86 to 181 s each on 8 vCPUs (AMD EPYC, Intel Xeon).", "a search for the guest's forms at a vacancy with the learned potential PET-MAD-S 1.6, which only proposes structures, 2 runs (108 atoms): 181 to 239 s each on 8 vCPUs (Intel Xeon)."]}